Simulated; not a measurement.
{"series": "Diffusion of Re along the Σ3 (111)[1-10] symmetric tilt boundary of metals", "what_changes": "the host", "about": "These values are gathered from the members' own records, and the series may have further members that aren't given here. A pair of members is compared in the methods that have both. The methods disagree on it if two put it in opposite orders, each by more than any stated margin, and it's otherwise too close to tell if one is within that margin. Signs are counted likewise. A percentage is null where the mean size is within the margin. Agreement between methods doesn't show that they're right.", "quantities": [{"quantity": "activation energy in the easiest direction, in eV", "methods_and_checks": ["r²SCAN forms and saddles in the DFT code, from a learned potential's search, with the other methods as single points on those structures, scaled to their own lattices. They're at 0 K, with one defect in a small periodic cell. Each activation energy counts from the lowest state in its own cell, so a boundary that binds the mover can have a higher one than the crystal and still carry more. H, B, C, N and O were made to travel only as interstitials. This sort missed its lab check, of activation energies in metals. Differences between guests in one metal were off by 0.41 eV, or 148% of their measured size. Differences between metals' self-diffusion were off by 0.50 eV, or 54% of their measured size. Most guests' measurements are of the triple product, which includes segregation, and were compared with the route's top over the guest in the perfect crystal. The median of three of our higher-energy boundaries stood for a polycrystal. Each was taken in its easiest direction, though a real polycrystal needs the harder ones too."], "members": [{"member": "Cu (fcc)", "r²SCAN": 2.49, "PBEsol": 2.58, "RPBE": 2.3}, {"member": "Mo (bcc)", "r²SCAN": 2.37, "PBEsol": 2.2, "RPBE": 2.13}, {"member": "W (bcc)", "r²SCAN": 2.71, "PBEsol": 2.72, "RPBE": 2.56}], "agreement": {"margin": 0.05, "all methods": {"on_each_member's_sign": {"agree": 3, "disagree": 0}, "on_each_pair's_order": {"agree": 3, "disagree": 0}}, "PBEsol against r²SCAN": {"on_each_member's_sign": {"agree": 3, "disagree": 0}, "on_each_pair's_order": {"agree": 3, "disagree": 0}, "mean_difference": -0.0233, "mean_absolute_difference_as_percent_of_the_mean_size": 3.6, "mean_absolute_difference_in_changes_between_members_as_percent_of_their_mean_size": 76.5}, "RPBE against r²SCAN": {"on_each_member's_sign": {"agree": 3, "disagree": 0}, "on_each_pair's_order": {"agree": 3, "disagree": 0}, "mean_difference": -0.193, "mean_absolute_difference_as_percent_of_the_mean_size": 7.7, "mean_absolute_difference_in_changes_between_members_as_percent_of_their_mean_size": 26.5}}}, {"quantity": "segregation energy of the lowest state, in eV (negative where it's bound)", "methods_and_checks": ["r²SCAN forms and saddles in the DFT code, from a learned potential's search, with the other methods as single points on those structures, scaled to their own lattices. They're at 0 K, with one defect in a small periodic cell. Each activation energy counts from the lowest state in its own cell, so a boundary that binds the mover can have a higher one than the crystal and still carry more. H, B, C, N and O were made to travel only as interstitials. This sort missed its lab check, of activation energies in metals. Differences between guests in one metal were off by 0.41 eV, or 148% of their measured size. Differences between metals' self-diffusion were off by 0.50 eV, or 54% of their measured size. Most guests' measurements are of the triple product, which includes segregation, and were compared with the route's top over the guest in the perfect crystal. The median of three of our higher-energy boundaries stood for a polycrystal. Each was taken in its easiest direction, though a real polycrystal needs the harder ones too."], "members": [{"member": "Cu (fcc)", "r²SCAN": -0.04, "PBEsol": -0.03, "RPBE": -0.04}, {"member": "Mo (bcc)", "r²SCAN": -0.47, "PBEsol": -0.45, "RPBE": -0.46}, {"member": "W (bcc)", "r²SCAN": -0.72, "PBEsol": -0.71, "RPBE": -0.69}], "agreement": {"margin": 0.05, "all methods": {"on_each_member's_sign": {"agree": 2, "disagree": 0, "too_close_to_tell": 1}, "on_each_pair's_order": {"agree": 3, "disagree": 0}}, "PBEsol against r²SCAN": {"on_each_member's_sign": {"agree": 2, "disagree": 0, "too_close_to_tell": 1}, "on_each_pair's_order": {"agree": 3, "disagree": 0}, "mean_difference": 0.0133, "mean_absolute_difference_as_percent_of_the_mean_size": 3.3, "mean_absolute_difference_in_changes_between_members_as_percent_of_their_mean_size": 1.5}, "RPBE against r²SCAN": {"on_each_member's_sign": {"agree": 2, "disagree": 0, "too_close_to_tell": 1}, "on_each_pair's_order": {"agree": 3, "disagree": 0}, "mean_difference": 0.0133, "mean_absolute_difference_as_percent_of_the_mean_size": 3.3, "mean_absolute_difference_in_changes_between_members_as_percent_of_their_mean_size": 4.4}}}, {"quantity": "activation energy in the easiest direction less the perfect crystal's, in eV", "methods_and_checks": ["r²SCAN forms and saddles in the DFT code, from a learned potential's search, with the other methods as single points on those structures, scaled to their own lattices. They're at 0 K, with one defect in a small periodic cell. Each activation energy counts from the lowest state in its own cell, so a boundary that binds the mover can have a higher one than the crystal and still carry more. H, B, C, N and O were made to travel only as interstitials. This sort missed its lab check, of activation energies in metals. Differences between guests in one metal were off by 0.41 eV, or 148% of their measured size. Differences between metals' self-diffusion were off by 0.50 eV, or 54% of their measured size. Most guests' measurements are of the triple product, which includes segregation, and were compared with the route's top over the guest in the perfect crystal. The median of three of our higher-energy boundaries stood for a polycrystal. Each was taken in its easiest direction, though a real polycrystal needs the harder ones too."], "members": [{"member": "Cu (fcc)", "r²SCAN": -0.02, "PBEsol": -0.05, "RPBE": -0.03}, {"member": "Mo (bcc)", "r²SCAN": -2.2, "PBEsol": -2.11, "RPBE": -1.92}, {"member": "W (bcc)", "r²SCAN": -2.6, "PBEsol": -2.22, "RPBE": -2.1}], "agreement": {"margin": 0.05, "all methods": {"on_each_member's_sign": {"agree": 2, "disagree": 0, "too_close_to_tell": 1}, "on_each_pair's_order": {"agree": 3, "disagree": 0}}, "PBEsol against r²SCAN": {"on_each_member's_sign": {"agree": 2, "disagree": 0, "too_close_to_tell": 1}, "on_each_pair's_order": {"agree": 3, "disagree": 0}, "mean_difference": 0.147, "mean_absolute_difference_as_percent_of_the_mean_size": 10.4, "mean_absolute_difference_in_changes_between_members_as_percent_of_their_mean_size": 15.9}, "RPBE against r²SCAN": {"on_each_member's_sign": {"agree": 2, "disagree": 0, "too_close_to_tell": 1}, "on_each_pair's_order": {"agree": 3, "disagree": 0}, "mean_difference": 0.257, "mean_absolute_difference_as_percent_of_the_mean_size": 16.4, "mean_absolute_difference_in_changes_between_members_as_percent_of_their_mean_size": 19.8}}}, {"quantity": "activation energy of that mover's dilute flux in the easiest direction less the perfect crystal's, in eV (with the segregation energy counted)", "methods_and_checks": ["r²SCAN forms and saddles in the DFT code, from a learned potential's search, with the other methods as single points on those structures, scaled to their own lattices. They're at 0 K, with one defect in a small periodic cell. Each activation energy counts from the lowest state in its own cell, so a boundary that binds the mover can have a higher one than the crystal and still carry more. H, B, C, N and O were made to travel only as interstitials. This sort missed its lab check, of activation energies in metals. Differences between guests in one metal were off by 0.41 eV, or 148% of their measured size. Differences between metals' self-diffusion were off by 0.50 eV, or 54% of their measured size. Most guests' measurements are of the triple product, which includes segregation, and were compared with the route's top over the guest in the perfect crystal. The median of three of our higher-energy boundaries stood for a polycrystal. Each was taken in its easiest direction, though a real polycrystal needs the harder ones too."], "members": [{"member": "Cu (fcc)", "r²SCAN": -0.06, "PBEsol": -0.08, "RPBE": -0.06}, {"member": "Mo (bcc)", "r²SCAN": -2.67, "PBEsol": -2.57, "RPBE": -2.37}, {"member": "W (bcc)", "r²SCAN": -3.32, "PBEsol": -2.93, "RPBE": -2.8}], "agreement": {"margin": 0.05, "all methods": {"on_each_member's_sign": {"agree": 3, "disagree": 0}, "on_each_pair's_order": {"agree": 3, "disagree": 0}}, "PBEsol against r²SCAN": {"on_each_member's_sign": {"agree": 3, "disagree": 0}, "on_each_pair's_order": {"agree": 3, "disagree": 0}, "mean_difference": 0.157, "mean_absolute_difference_as_percent_of_the_mean_size": 8.4, "mean_absolute_difference_in_changes_between_members_as_percent_of_their_mean_size": 12.6}, "RPBE against r²SCAN": {"on_each_member's_sign": {"agree": 3, "disagree": 0}, "on_each_pair's_order": {"agree": 3, "disagree": 0}, "mean_difference": 0.273, "mean_absolute_difference_as_percent_of_the_mean_size": 13.6, "mean_absolute_difference_in_changes_between_members_as_percent_of_their_mean_size": 16.0}}}]}